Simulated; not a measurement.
{"material": "Pnma TiSi(210) on Pca2₁ HfO₂(100)", "family": "metals on semiconductors and insulators", "design": {"substrate": "HfO2 Pca2_1", "film": "TiSi", "fit": 1}, "method": "One abrupt interface between two stoichiometric slabs in vacuum, at 0 K, with the film strained to the substrate. Each crystal was relaxed beforehand in r²SCAN+rVV10 in VASP. The learned potential PET-MAD ranked its faces and endings, and with D3 chose the arrangement, and but for a ferromagnet set the film's thinning and inner displacements and each slab's far face, which DFT holds as they are. r²SCAN+rVV10 in our DFT code (PAW, 480 eV, dipole correction) relaxed up to 6 Å on each side of the interface, and the same atoms of each slab alone, for up to three pairs of endings. The values are those of the pair with the highest work of separation less what its two cuts cost in the potential. Band edges are those of the unstrained bulk crystals in HSE06, plus any spin–orbit shift from r²SCAN in VASP, lined up by the atoms' potentials in each slab's middle, and followed to the interface along any field there.", "check_against_measurements": {"summary": "The barriers were compared with published measurements on 249 pairs, whatever face was measured and with a pair's two barriers related by its measured gap, and were 0.45 eV off for electrons and 0.53 for holes (root mean square), with the largest misses on wide gaps. Their differences between two substrates under one metal beat predicting none, though for electrons only narrowly without the gaps of over 5 eV, but those between two metals on one substrate didn't: they were 0.44 eV off against 0.38, though 70% of those measured at 0.2 eV or more had the right sign. The works were compared with those of 62 pairs, mostly from liquid drops on ceramics or glass and then raised by 28% (the median by which the solid metals' calculated surface energies exceed their liquids' measured surface tensions), and were 0.76 J/m² too high on average, most of all on nitrides, SiC and diamond, and their differences were worse than predicting none (1.04 against 0.54 J/m²). The dipole is unchecked. Where two metals' barriers were calculated to differ by 0.65 eV or more, the measured difference was typically a third of that, so a ranking of metals is the calculation's, and may not hold in real contacts. The 25 electron barriers that were calculated at 0.6 eV or less, with 1.5 eV or more for holes, were 0.5 eV too low on average. About a fifth of the library was added after this comparison: most of its magnets, ordered alloys and semimetals, every crystal of over 24 atoms, and those with Pr, Nd or a noble gas. Eleven electron barriers with those metals, seven of them Cr's, were then 0.77 eV off, or 0.43 without Cr on BN, which was 2.2 eV too low. Three more were stopped unfinished.", "properties": {"electron barrier": {"bar": "missed, with an error in a change of substrate of 0.63 eV, against a bar of 0.40 and 1.31 for predicting no change", "least_change_taken_as_resolved": "0.65 eV"}, "hole barrier": {"bar": "missed, with an error in a change of substrate of 0.80 eV, against a bar of 0.40 and 1.71 for predicting no change", "least_change_taken_as_resolved": "0.8 eV"}}, "failed": {"a barrier's change between two metals on one substrate": "an error of 0.44 eV, against a bar of 0.40 and 0.38 for predicting no change", "work of separation": "an error in a change of 1.04 J/m², against a bar of 0.45 and 0.54 for predicting no change"}}, "known_limit": "An outer plane is only partly filled on HfO₂(100) (which keeps O of a plane of O₂). Such a face's bare levels may be far from a real surface's, and so may the line-up where the crystals hardly bond. Against measurements of liquid metals on crystals with a gap, this method's works of separation did worse than predicting no change. They are those of ideal, clean faces, and can be many times the measured ones, above all on diamond, SiC and nitrides.", "warnings": ["Nothing tests whether the two crystals would react, or whether this interface could be grown. Other faces, endings or oxygen contents can give very different values."], "substrate": {"formula": "HfO2", "space_group": "Pca2_1", "lattice_lengths_A": [5.223, 5.015, 5.037], "face": "(100)", "cells_in_the_ending": 1, "outer_planes_before_relaxing": "O, O at 0.5 Å, Hf at 1.1 Å, Hf at 1.4 Å", "hse06_gap_eV": 6.04, "spin_orbit_coupling_included": true, "bare_ionisation_energy_eV": 8.79, "bare_electron_affinity_eV": 2.75}, "film": {"formula": "TiSi", "space_group": "Pnma", "lattice_lengths_A": [6.5, 3.627, 4.988], "face": "(210)", "cells_in_the_ending": 1, "outer_planes_before_relaxing": "Ti₂Si₂, Ti₂Si₂ at 0.7 Å, Ti₂Si₂ at 2.5 Å", "bare_work_function_eV": 4.48}, "fit": "1 cell of TiSi(210) on 2 of HfO₂(100), with [001] along [001], in 50.5 Å² and 124 atoms; the film is strained by +3.0% and +1.0% in the plane and −0.5% along its normal", "values": {"electron_barrier_eV": 1.95, "hole_barrier_eV": 4.09, "work_of_separation_J_per_m2": 1.83, "shortest_distance_across_A": 1.95, "interface_dipole_eV": -0.22}, "standard_errors": {}, "definitions": {"electron_barrier_eV": "The substrate's conduction edge less the Fermi level.", "hole_barrier_eV": "The Fermi level less the substrate's valence edge.", "work_of_separation_J_per_m2": "The energy to part the interface into two relaxed slabs, with the film still strained.", "shortest_distance_across_A": "The shortest distance between an atom of the substrate and one of the film.", "interface_dipole_eV": "How far joining raises the film's levels against the substrate's, from where a common vacuum level puts them."}, "search": ["the learned potential PET-MAD, with D3's dispersion, relaxed 32 placings, and has a work of separation of 2.05 J/m² for this one", "HfO₂ ends, before relaxing and in one cell of its face, in O, O at 0.5 Å, Hf at 1.1 Å, Hf at 1.4 Å", "TiSi ends, before relaxing and in one cell of its face, in Ti₂Si₂, Ti₂Si₂ at 0.7 Å, Ti₂Si₂ at 2.5 Å"], "other_endings": [], "bonding": "shortest distance across 1.95 Å (Ti–O, the film's atom first); contacts within 1.17 times their covalent radii and 0.7 Å of both atoms' shortest: Ti–O 7.9 per nm² at 1.95–2.11 Å, Si–Hf 5.9 per nm² at 2.85–3.12 Å", "structure": {"cell_A": [[0.0, 5.037, 0.0], [-10.029, 0.0, 0.0], [0.0, 0.0, 43.2]], "symbols": "O O Hf Hf O O O O Hf Hf O O O O Hf Hf O O O O Hf Hf O O O O Hf Hf O O O O Hf Hf O O O O Hf Hf O O O O Hf Hf O O O O Hf Hf O O O O Hf Hf O O O O Hf Hf O O O O Hf Hf O O O O Hf Hf O O O O Hf Hf O O Si Si Ti Ti Ti Ti Si Si Si Si Ti Ti Ti Ti Si Si Si Si Ti Ti Ti Ti Si Si Si Si Ti Ti Ti Ti Si Si Si Si Ti Ti Ti Ti Si Si", "substrate_atoms": 84, "positions_from_the_learned_potential_A": [[-10.01, 3.82, 6.71], [-2.55, 1.13, 6.9], [-3.81, 2.53, 7.65], [-1.22, 4.99, 7.83], [-2.29, 3.43, 8.52], [-4.93, 1.29, 8.77], [-4.91, 3.79, 9.3], [-2.28, 0.84, 9.64], [-1.2, 2.52, 10.24], [-3.84, 5.01, 10.56], [-2.84, 3.27, 11.14], [-0.18, 1.26, 11.56], [-0.19, 3.77, 11.86], [-2.87, 0.69, 12.35], [-3.85, 2.52, 12.87], [-1.17, 0.0, 13.21], [-2.15, 3.21, 13.73], [-4.81, 1.26, 14.27], [-4.81, 3.78, 14.42], [-2.15, 0.69, 14.96], [-1.17, 2.52, 15.48], [-3.85, 0.0, 15.82], [-2.87, 3.21, 16.34], [-0.2, 1.26, 16.88], [-0.2, 3.78, 17.04], [-2.87, 0.69, 17.57], [-3.85, 2.52, 18.09], [-1.17, 0.0, 18.43], [-2.15, 3.21, 18.95], [-4.83, 1.25, 19.47], [-4.82, 3.77, 19.7], [-2.16, 0.73, 20.23], [-1.16, 2.51, 20.71], [-3.85, 5.03, 21.01], [-2.8, 3.28, 21.64], [-0.2, 1.25, 22.1], [-0.14, 3.76, 22.43], [-2.93, 0.7, 22.95], [-3.87, 2.51, 23.34], [-1.25, 4.94, 23.64], [-2.18, 3.17, 24.24], [-5.33, 1.67, 24.5], [-5.0, 3.82, 6.71], [-7.57, 1.13, 6.9], [-8.83, 2.53, 7.65], [-6.24, 4.99, 7.83], [-7.31, 3.43, 8.52], [-9.95, 1.29, 8.77], [-9.92, 3.79, 9.3], [-7.29, 0.84, 9.64], [-6.21, 2.52, 10.24], [-8.85, 5.01, 10.56], [-7.85, 3.27, 11.14], [-5.2, 1.26, 11.56], [-5.21, 3.77, 11.86], [-7.88, 0.69, 12.35], [-8.86, 2.52, 12.87], [-6.18, 0.0, 13.21], [-7.16, 3.21, 13.73], [-9.83, 1.26, 14.27], [-9.83, 3.78, 14.42], [-7.16, 0.69, 14.96], [-6.18, 2.52, 15.48], [-8.86, 0.0, 15.82], [-7.88, 3.21, 16.34], [-5.22, 1.26, 16.88], [-5.22, 3.78, 17.04], [-7.88, 0.69, 17.57], [-8.86, 2.52, 18.09], [-6.18, 0.0, 18.43], [-7.16, 3.21, 18.95], [-9.84, 1.27, 19.5], [-9.83, 3.79, 19.72], [-7.2, 0.73, 20.2], [-6.23, 2.52, 20.7], [-8.86, 0.01, 21.07], [-7.84, 3.31, 21.67], [-5.13, 1.29, 21.99], [-5.18, 3.81, 22.35], [-7.79, 0.9, 22.81], [-8.88, 2.46, 23.45], [-6.13, 0.1, 23.56], [-7.44, 3.74, 24.28], [-9.96, 1.0, 24.6], [-6.99, 1.61, 36.49], [-1.97, 0.58, 36.49], [-9.43, 0.45, 36.07], [-4.42, 1.74, 36.07], [-6.44, 4.21, 35.67], [-1.42, 3.01, 35.67], [-8.8, 3.02, 35.81], [-3.79, 4.2, 35.8], [-9.74, 1.69, 33.94], [-4.73, 0.5, 33.94], [-2.1, 0.49, 33.85], [-7.11, 1.7, 33.85], [-9.14, 4.25, 33.35], [-4.12, 2.97, 33.36], [-1.49, 3.1, 33.18], [-6.51, 4.12, 33.18], [-2.44, 1.63, 31.56], [-7.47, 0.56, 31.56], [-4.82, 0.47, 31.41], [-9.84, 1.7, 31.41], [-1.85, 4.23, 30.93], [-6.87, 3.0, 30.93], [-4.22, 3.07, 30.79], [-9.24, 4.14, 30.82], [-5.16, 1.61, 29.14], [-0.15, 0.57, 29.17], [-7.55, 0.44, 29.04], [-2.54, 1.74, 29.0], [-4.57, 4.21, 28.5], [-9.58, 2.99, 28.56], [-6.95, 3.01, 28.41], [-1.94, 4.22, 28.39], [-7.91, 1.59, 26.72], [-2.9, 0.58, 26.59], [-0.27, 0.61, 26.61], [-5.3, 1.66, 26.54], [-7.37, 4.12, 26.19], [-2.28, 3.06, 26.18], [-9.78, 3.22, 26.08], [-4.73, 4.14, 25.92]], "relaxed_positions_A": [[-10.01, 3.82, 6.71], [-2.55, 1.13, 6.9], [-3.81, 2.53, 7.65], [-1.22, 4.99, 7.83], [-2.29, 3.43, 8.52], [-4.93, 1.29, 8.77], [-4.91, 3.79, 9.3], [-2.28, 0.84, 9.64], [-1.2, 2.52, 10.24], [-3.84, 5.01, 10.56], [-2.84, 3.27, 11.14], [-0.18, 1.26, 11.56], [-0.19, 3.77, 11.86], [-2.87, 0.69, 12.35], [-3.85, 2.52, 12.87], [-1.17, 0.0, 13.21], [-2.15, 3.21, 13.73], [-4.81, 1.26, 14.27], [-4.81, 3.78, 14.42], [-2.15, 0.69, 14.96], [-1.17, 2.52, 15.48], [-3.85, 0.0, 15.82], [-2.87, 3.21, 16.34], [-0.2, 1.26, 16.88], [-0.2, 3.78, 17.04], [-2.87, 0.69, 17.57], [-3.85, 2.52, 18.09], [-1.17, 0.0, 18.43], [-2.15, 3.21, 18.95], [-4.81, 1.24, 19.44], [-4.82, 3.77, 19.68], [-2.15, 0.72, 20.21], [-1.14, 2.51, 20.73], [-3.83, 5.01, 21.02], [-2.79, 3.26, 21.62], [-0.2, 1.23, 22.06], [-0.13, 3.74, 22.43], [-2.94, 0.68, 22.93], [-3.88, 2.48, 23.37], [-1.27, 4.9, 23.65], [-2.17, 3.12, 24.21], [-5.36, 1.66, 24.45], [-5.0, 3.82, 6.71], [-7.57, 1.13, 6.9], [-8.83, 2.53, 7.65], [-6.24, 4.99, 7.83], [-7.31, 3.43, 8.52], [-9.95, 1.29, 8.77], [-9.92, 3.79, 9.3], [-7.29, 0.84, 9.64], [-6.21, 2.52, 10.24], [-8.85, 5.01, 10.56], [-7.85, 3.27, 11.14], [-5.2, 1.26, 11.56], [-5.21, 3.77, 11.86], [-7.88, 0.69, 12.35], [-8.86, 2.52, 12.87], [-6.18, 0.0, 13.21], [-7.16, 3.21, 13.73], [-9.83, 1.26, 14.27], [-9.83, 3.78, 14.42], [-7.16, 0.69, 14.96], [-6.18, 2.52, 15.48], [-8.86, 0.0, 15.82], [-7.88, 3.21, 16.34], [-5.22, 1.26, 16.88], [-5.22, 3.78, 17.04], [-7.88, 0.69, 17.57], [-8.86, 2.52, 18.09], [-6.18, 0.0, 18.43], [-7.16, 3.21, 18.95], [-9.83, 1.26, 19.47], [-9.83, 3.79, 19.71], [-7.18, 0.71, 20.18], [-6.22, 2.52, 20.72], [-8.84, 0.0, 21.09], [-7.84, 3.3, 21.63], [-5.13, 1.27, 21.96], [-5.18, 3.78, 22.33], [-7.78, 0.89, 22.78], [-8.89, 2.43, 23.47], [-6.14, 0.07, 23.55], [-7.45, 3.71, 24.23], [-9.97, 0.96, 24.56], [-6.94, 1.59, 36.49], [-1.92, 0.56, 36.49], [-9.38, 0.43, 36.08], [-4.36, 1.71, 36.08], [-6.39, 4.19, 35.67], [-1.37, 2.99, 35.68], [-8.75, 3.0, 35.81], [-3.73, 4.18, 35.81], [-9.69, 1.66, 33.95], [-4.68, 0.48, 33.95], [-2.04, 0.47, 33.86], [-7.06, 1.67, 33.86], [-9.08, 4.23, 33.36], [-4.07, 2.95, 33.36], [-1.44, 3.08, 33.18], [-6.46, 4.1, 33.18], [-2.39, 1.61, 31.57], [-7.41, 0.54, 31.57], [-4.77, 0.45, 31.42], [-9.79, 1.68, 31.42], [-1.8, 4.2, 30.94], [-6.81, 2.98, 30.94], [-4.18, 3.05, 30.78], [-9.2, 4.12, 30.82], [-5.14, 1.58, 29.13], [-0.14, 0.54, 29.17], [-7.52, 0.41, 29.03], [-2.53, 1.71, 29.0], [-4.58, 4.19, 28.48], [-9.59, 2.98, 28.57], [-6.95, 2.98, 28.4], [-1.95, 4.19, 28.4], [-7.93, 1.56, 26.7], [-2.92, 0.55, 26.56], [-0.3, 0.55, 26.6], [-5.33, 1.64, 26.49], [-7.41, 4.09, 26.15], [-2.29, 3.03, 26.15], [-9.78, 3.15, 26.08], [-4.74, 4.11, 25.89]], "largest_force_eV_per_A": 0.014}, "run_times": ["structure search with the learned potential PET-MAD and D3 (124 atoms): 282 s on 16 vCPUs (AMD EPYC).", "r²SCAN+rVV10 potentials and edges of a bulk crystal in our DFT code (12 atoms): 10 s on 16 vCPUs (Intel Xeon).", "HSE06 band edges of a bulk crystal in our DFT code (12 atoms): 11 s on 16 vCPUs (AMD EPYC).", "r²SCAN+rVV10 relaxation of a slab in our DFT code, 3 runs (40 to 124 atoms): 25 to 455 s each on 16 vCPUs (AMD EPYC, Intel Xeon).", "r²SCAN+rVV10 single point of a slab in our DFT code, 3 runs (40 to 124 atoms): 33 to 222 s each on 16 vCPUs (AMD EPYC, Intel Xeon)."]}